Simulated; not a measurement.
{"series": "Guests in NbO-type WN, on the N site", "what_changes": "the guest", "about": "These values are gathered from the members' own records, and the series may have further members that aren't given here. A pair of members is compared in the methods that have both. The methods disagree on it if two put it in opposite orders, each by more than any stated margin, and it's otherwise too close to tell if one is within that margin. Signs are counted likewise. A percentage is null where the mean size is within the margin. Agreement between methods doesn't show that they're right.", "quantities": [{"quantity": "the solution energy from the guest's element, with the replaced atom going to its own pure element, in eV", "methods_and_checks": ["Calculated in the DFT code at 0 K, at r²SCAN's structures, which began from a learned potential's search. The other methods are single points. These solution energies haven't been checked against measurements."], "members": [{"member": "Be", "r²SCAN": 1.96, "PBEsol": 1.99, "RPBE": 1.5, "optB86b-vdW": 2.02}, {"member": "Al", "r²SCAN": 1.15, "PBEsol": 1.34, "RPBE": 0.9, "optB86b-vdW": 1.34}, {"member": "Si", "r²SCAN": 2.63, "PBEsol": 2.57, "RPBE": 2.26, "optB86b-vdW": 2.8}, {"member": "Mn", "r²SCAN": 1.78, "PBEsol": 1.73, "RPBE": 1.33, "optB86b-vdW": 1.77}, {"member": "Fe", "r²SCAN": 2.53, "PBEsol": 2.66, "RPBE": 2.15, "optB86b-vdW": 2.7}, {"member": "Co", "r²SCAN": 2.66, "PBEsol": 2.98, "RPBE": 2.42, "optB86b-vdW": 3.0}, {"member": "Ni", "r²SCAN": 2.96, "PBEsol": 2.96, "RPBE": 2.43, "optB86b-vdW": 2.97}, {"member": "Cu", "r²SCAN": 3.4, "PBEsol": 3.44, "RPBE": 2.93, "optB86b-vdW": 3.48}, {"member": "Zn", "r²SCAN": 3.37, "PBEsol": 3.42, "RPBE": 2.99, "optB86b-vdW": 3.49}, {"member": "Ga", "r²SCAN": 3.59, "PBEsol": 3.59, "RPBE": 3.21, "optB86b-vdW": 3.72}, {"member": "Ge", "r²SCAN": 4.97, "PBEsol": 4.74, "RPBE": 4.4, "optB86b-vdW": 4.94}, {"member": "Ru", "r²SCAN": 2.75, "PBEsol": 2.84, "RPBE": 2.39, "optB86b-vdW": 2.91}, {"member": "Rh", "r²SCAN": 3.75, "PBEsol": 3.82, "RPBE": 3.21, "optB86b-vdW": 3.8}, {"member": "Pd", "r²SCAN": 4.09, "PBEsol": 4.08, "RPBE": 3.55, "optB86b-vdW": 4.1}, {"member": "Ag", "r²SCAN": 5.45, "PBEsol": 5.32, "RPBE": 4.89, "optB86b-vdW": 5.37}, {"member": "Cd", "r²SCAN": 5.6, "PBEsol": 5.54, "RPBE": 5.17, "optB86b-vdW": 5.59}, {"member": "In", "r²SCAN": 5.57, "PBEsol": 5.6, "RPBE": 5.25, "optB86b-vdW": 5.7}, {"member": "Sn", "r²SCAN": 6.15, "PBEsol": 6.11, "RPBE": 5.68, "optB86b-vdW": 6.24}, {"member": "Sb", "r²SCAN": 7.49, "PBEsol": 7.28, "RPBE": 6.86, "optB86b-vdW": 7.47}, {"member": "Os", "r²SCAN": 3.38, "PBEsol": 3.41, "RPBE": 2.97, "optB86b-vdW": 3.48}, {"member": "Ir", "r²SCAN": 4.27, "PBEsol": 4.34, "RPBE": 3.66, "optB86b-vdW": 4.28}, {"member": "Pt", "r²SCAN": 4.23, "PBEsol": 4.29, "RPBE": 3.66, "optB86b-vdW": 4.27}, {"member": "Au", "r²SCAN": 5.51, "PBEsol": 5.43, "RPBE": 4.89, "optB86b-vdW": 5.45}, {"member": "Bi", "r²SCAN": 9.84, "PBEsol": 9.33, "RPBE": 8.91, "optB86b-vdW": 9.43}], "agreement": {"margin": 0.05, "PBEsol against r²SCAN": {"on_each_member's_sign": {"agree": 24, "disagree": 0}, "on_each_pair's_order": {"agree": 267, "disagree": 2, "too_close_to_tell": 7}, "mean_difference": -0.0112, "mean_absolute_difference_as_percent_of_the_mean_size": 2.5, "mean_absolute_difference_in_changes_between_members_as_percent_of_their_mean_size": 7.6}, "RPBE against r²SCAN": {"on_each_member's_sign": {"agree": 24, "disagree": 0}, "on_each_pair's_order": {"agree": 265, "disagree": 0, "too_close_to_tell": 11}, "mean_difference": -0.478, "mean_absolute_difference_as_percent_of_the_mean_size": 11.6, "mean_absolute_difference_in_changes_between_members_as_percent_of_their_mean_size": 7.4}, "optB86b-vdW against r²SCAN": {"on_each_member's_sign": {"agree": 24, "disagree": 0}, "on_each_pair's_order": {"agree": 268, "disagree": 1, "too_close_to_tell": 7}, "mean_difference": 0.0517, "mean_absolute_difference_as_percent_of_the_mean_size": 2.5, "mean_absolute_difference_in_changes_between_members_as_percent_of_their_mean_size": 6.6}}}]}